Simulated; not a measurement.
{"series": "Core-level shifts of the host's atoms around a guest on a site of Al next to Zn on a site of Al in wurtzite AlN", "what_changes": "the guest and the charge, and with them at times the shape or the kind of site", "about": "These values are gathered from the members' own records, and the series may have further members that aren't given here. A pair of members is compared in the methods that have both. The methods disagree on it if two put it in opposite orders, each by more than any stated margin, and it's otherwise too close to tell if one is within that margin. Signs are counted likewise. A percentage is null where the mean size is within the margin. Agreement between methods doesn't show that they're right.", "quantities": [{"quantity": "the N 1s shift of any N that is bonded to H, or else of the defect's own N, or else of the one whose bonds it changes most, or if our count of bonds finds none, of the one within 5.5 Å that has the largest initial-state shift, against its own site in the perfect crystal (or, if it's on none, the mean of the sites), in eV", "methods_and_checks": ["Each is a ΔSCF shift in VASP, with a whole core hole, on r²SCAN's structure in a cell of 160 sites, and is positive for a higher binding energy. A small v is a vacancy. This method missed its lab check: r²SCAN's shifts of hosts' atoms were a mean 56% off those measured for the same bonds at surfaces, at interfaces and in films, mostly too large at charged defects and too small at neutral ones, and its shifts of guests were 89% off. That of Si–H in silicon had the wrong sign, and no metal's line was checked."], "members": [{"member": "Ga_Al–Zn_Al(-1)", "note": "The N is on or near a site of its own, 1.9 Å from the nearest part of the defect, and has 2 Al at 1.84 Å, 1 Ga at 1.91 Å and 1 Zn at 2.01 Å.", "r²SCAN": -0.95, "HSE06": -0.95, "PBEsol": -0.86}, {"member": "Ge_Al–Zn_Al(0)", "note": "The N is on or near a site of its own, 1.8 Å from the nearest part of the defect, and has 1 Ge at 1.83 Å, 2 Al at 1.88 to 1.89 Å and 1 Zn at 2.06 Å. Another N's initial-state shift in r²SCAN is the other way, -0.49 eV against this one's +0.54.", "r²SCAN": 0.27, "HSE06": 0.27, "PBEsol": 0.29}, {"member": "Hf_Al–Zn_Al(0)", "note": "The N is on or near a site of its own, 2.0 Å from the nearest part of the defect, and has 2 Al at 1.86 Å, 1 Hf at 2.00 Å and 1 Zn at 2.06 Å.", "r²SCAN": -0.22, "HSE06": -0.2, "PBEsol": -0.17}, {"member": "Si_Al–Zn_Al(0)", "note": "The N is on or near a site of its own, 1.7 Å from the nearest part of the defect, and has 1 Si at 1.73 Å, 2 Al at 1.89 to 1.90 Å and 1 Zn at 2.08 Å. Another N's initial-state shift in r²SCAN is the other way, -0.48 eV against this one's +0.35.", "r²SCAN": 0.24, "HSE06": 0.24, "PBEsol": 0.25}, {"member": "Ti_Al–Zn_Al(0)", "note": "The N is on or near a site of its own, 1.9 Å from the nearest part of the defect, and has 1 Ti at 1.87 Å, 2 Al at 1.88 Å and 1 Zn at 2.07 Å.", "r²SCAN": -0.04, "HSE06": -0.01, "PBEsol": 0.0}, {"member": "Y_Al–Zn_Al(-1)", "note": "The N is on or near a site of its own, 2.0 Å from the nearest part of the defect, and has 2 Al at 1.82 Å, 1 Zn at 2.01 Å and 1 Y at 2.15 Å.", "r²SCAN": -1.43, "HSE06": -1.43, "PBEsol": -1.33}], "agreement": {"margin": 0.1, "all methods": {"on_each_member's_sign": {"agree": 5, "disagree": 0, "too_close_to_tell": 1}, "on_each_pair's_order": {"agree": 14, "disagree": 0, "too_close_to_tell": 1}}, "HSE06 against r²SCAN": {"on_each_member's_sign": {"agree": 5, "disagree": 0, "too_close_to_tell": 1}, "on_each_pair's_order": {"agree": 14, "disagree": 0, "too_close_to_tell": 1}, "mean_difference": 0.00833, "mean_absolute_difference_as_percent_of_the_mean_size": 1.6, "mean_absolute_difference_in_changes_between_members_as_percent_of_their_mean_size": 1.7}, "PBEsol against r²SCAN": {"on_each_member's_sign": {"agree": 5, "disagree": 0, "too_close_to_tell": 1}, "on_each_pair's_order": {"agree": 14, "disagree": 0, "too_close_to_tell": 1}, "mean_difference": 0.0517, "mean_absolute_difference_as_percent_of_the_mean_size": 9.8, "mean_absolute_difference_in_changes_between_members_as_percent_of_their_mean_size": 5.5}}}]}